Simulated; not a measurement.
{"series": "Selective deposition: each precursor on a layer of imidazole on bare Cu(111)", "what_changes": "the precursor", "about": "These values are gathered from the members' own records, and the series may have further members that aren't given here. A pair of members is compared in the methods that have both. The methods disagree on it if two put it in opposite orders, each by more than any stated margin, and it's otherwise too close to tell if one is within that margin. Signs are counted likewise. A percentage is null where the mean size is within the margin. Agreement between methods doesn't show that they're right.", "quantities": [{"quantity": "the whole precursor's adsorption energy on the full layer, in eV", "methods_and_checks": ["Plane-wave PAW DFT on slabs in the DFT code. Learned potentials proposed the structures, r²SCAN+rVV10 converged them, and any other method is a single point on those. Energies have no zero-point terms. Each member has the fastest of its searched reactions, by transition-state theory at 250 °C and 10 Pa, so the sort can change along the series. A product can fall back until its by-product leaves, or until a further step uses it up, which is assumed to take a second. An H atom that splits off an arriving molecule on a metal is assumed not to return. The layer is one packing in a small periodic cell, on an ideal slab, and a missing molecule repeats in every cell. A real layer has a range of gaps, and boundaries and dirt, and can spread aside to make room. A co-reactant can also change it, as by hydrolysing a silane's remaining ligands. So these numbers don't say whether a real film grows. No barrier in a layer has been checked against a measurement. Forty cases on layers were searched again, from another seed and with twice the effort. In r²SCAN+rVV10, 76 bound states moved by 0.06 eV on average (5% of the binding), and three were lower by 0.2 to 0.9 eV. 126 reactions' tops moved by 0.15 eV (13% of their mean distance from the gas's level): 12 were lower by 0.2 to 1.3 eV, and 14 higher by 0.2 to 1.0. So the fastest rate at 250 °C moved over a hundredfold on 17 of 75 faces. Both searches share their potentials and their rules for sites, and can miss the same path. These are calculated steps on ideal slabs, and no forecast of whether or where a film grows, even where the methods agree. A rule that we built on such steps called 22 of 50 published cases of selective deposition rightly (44%), where always saying “no selectivity” gets 25."], "members": [{"member": "HfCl₄ [hafnium tetrachloride]", "r²SCAN+rVV10": -0.46, "rev-vdW-DF2": -0.4, "optB88-vdW": -0.57}]}, {"quantity": "the energy of the fastest reaction's top on the full layer, from the reactants, in eV"}, {"quantity": "the whole precursor's adsorption energy on the layer with one molecule missing, in eV", "methods_and_checks": ["Plane-wave PAW DFT on slabs in the DFT code. Learned potentials proposed the structures, r²SCAN+rVV10 converged them, and any other method is a single point on those. Energies have no zero-point terms. Each member has the fastest of its searched reactions, by transition-state theory at 250 °C and 10 Pa, so the sort can change along the series. A product can fall back until its by-product leaves, or until a further step uses it up, which is assumed to take a second. An H atom that splits off an arriving molecule on a metal is assumed not to return. The layer is one packing in a small periodic cell, on an ideal slab, and a missing molecule repeats in every cell. A real layer has a range of gaps, and boundaries and dirt, and can spread aside to make room. A co-reactant can also change it, as by hydrolysing a silane's remaining ligands. So these numbers don't say whether a real film grows. No barrier in a layer has been checked against a measurement. Forty cases on layers were searched again, from another seed and with twice the effort. In r²SCAN+rVV10, 76 bound states moved by 0.06 eV on average (5% of the binding), and three were lower by 0.2 to 0.9 eV. 126 reactions' tops moved by 0.15 eV (13% of their mean distance from the gas's level): 12 were lower by 0.2 to 1.3 eV, and 14 higher by 0.2 to 1.0. So the fastest rate at 250 °C moved over a hundredfold on 17 of 75 faces. Both searches share their potentials and their rules for sites, and can miss the same path. These are calculated steps on ideal slabs, and no forecast of whether or where a film grows, even where the methods agree. A rule that we built on such steps called 22 of 50 published cases of selective deposition rightly (44%), where always saying “no selectivity” gets 25."], "members": [{"member": "HfCl₄ [hafnium tetrachloride]", "r²SCAN+rVV10": -0.87, "rev-vdW-DF2": -0.71, "optB88-vdW": -0.93}]}, {"quantity": "the energy of the fastest reaction's top on the layer with one molecule missing, from the reactants, in eV"}]}